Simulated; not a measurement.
{"series": "Adsorption of HNMe2 on GaN(10-10)", "what_changes": "how the surface is ended", "about": "These values are gathered from the members' own records, and the series may have further members that aren't given here. A pair of members is compared in the methods that have both. The methods disagree on it if two put it in opposite orders, each by more than any stated margin, and it's otherwise too close to tell if one is within that margin. Signs are counted likewise. A percentage is null where the mean size is within the margin. Agreement between methods doesn't show that they're right.", "quantities": [{"quantity": "adsorption energy, in eV", "methods_and_checks": ["Plane-wave PAW DFT, with one adsorbate in a periodic slab's cell. A learned potential proposed the poses, r²SCAN+rVV10 relaxed the best, and the other functionals took its lowest structure, which they relaxed again on metals and left as it was elsewhere, so another form may be lower in them. Each value is for the lowest structure found in which the adsorbate stays whole, counted from the clean slab and the free adsorbate, and is negative for binding. A member that reacted in every start, or in effect in its lowest structure, is missing. Reactions weren't searched for and no barrier was calculated, so a member with no remark on a lower product may be only metastable too. Members can also differ in their cell, as each one's coverage shows, and unlike surfaces in their slab's thickness and in how fully they're ended."], "members": [{"member": "bare GaN(10-10)", "note": "1.0 per nm²; N bonded to the surface's Ga at 2.05 Å, hydrogen-bonded; its class is unchecked against measurements", "r²SCAN+rVV10": -2.02, "rev-vdW-DF2": -1.83, "RPBE-D3": -1.76, "HSE06-D3": -2.01, "ωB97M-V": -2.03}, {"member": "GaN(10-10), with one F on each top Ga and one H on each top N", "note": "1.0 per nm²; hydrogen-bonded; its class is unchecked against measurements", "r²SCAN+rVV10": -0.96, "rev-vdW-DF2": -0.88, "RPBE-D3": -0.88, "HSE06-D3": -0.96, "ωB97M-V": -0.88}, {"member": "GaN(10-10), with one NH₂ on each top Ga and one H on each top N", "note": "1.0 per nm²; hydrogen-bonded; its class is unchecked against measurements", "r²SCAN+rVV10": -0.57, "rev-vdW-DF2": -0.51, "RPBE-D3": -0.54, "HSE06-D3": -0.59, "ωB97M-V": -0.56}, {"member": "GaN(10-10), with one OH on each top Ga and one H on each top N", "note": "1.0 per nm²; hydrogen-bonded; its class is unchecked against measurements", "r²SCAN+rVV10": -0.7, "rev-vdW-DF2": -0.68, "RPBE-D3": -0.65, "HSE06-D3": -0.7, "ωB97M-V": -0.63}], "agreement": {"margin": 0.05, "all methods": {"on_each_member's_sign": {"agree": 4, "disagree": 0}, "on_each_pair's_order": {"agree": 6, "disagree": 0}}, "rev-vdW-DF2 against r²SCAN+rVV10": {"on_each_member's_sign": {"agree": 4, "disagree": 0}, "on_each_pair's_order": {"agree": 6, "disagree": 0}, "mean_difference": 0.0875, "mean_absolute_difference_as_percent_of_the_mean_size": 8.2, "mean_absolute_difference_in_changes_between_members_as_percent_of_their_mean_size": 11.5}, "RPBE-D3 against r²SCAN+rVV10": {"on_each_member's_sign": {"agree": 4, "disagree": 0}, "on_each_pair's_order": {"agree": 6, "disagree": 0}, "mean_difference": 0.105, "mean_absolute_difference_as_percent_of_the_mean_size": 9.9, "mean_absolute_difference_in_changes_between_members_as_percent_of_their_mean_size": 15.6}, "HSE06-D3 against r²SCAN+rVV10": {"on_each_member's_sign": {"agree": 4, "disagree": 0}, "on_each_pair's_order": {"agree": 6, "disagree": 0}, "mean_difference": -0.0025, "mean_absolute_difference_as_percent_of_the_mean_size": 0.7, "mean_absolute_difference_in_changes_between_members_as_percent_of_their_mean_size": 2.0}, "ωB97M-V against r²SCAN+rVV10": {"on_each_member's_sign": {"agree": 4, "disagree": 0}, "on_each_pair's_order": {"agree": 6, "disagree": 0}, "mean_difference": 0.0375, "mean_absolute_difference_as_percent_of_the_mean_size": 4.0, "mean_absolute_difference_in_changes_between_members_as_percent_of_their_mean_size": 7.2}}}]}